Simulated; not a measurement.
{"series": "Defects on a site of Ga in β-Ga2O3, at the charge +3", "what_changes": "the guest", "about": "These values are gathered from the members' own records, and the series may have further members that aren't given here. A pair of members is compared in the methods that have both. The methods disagree on it if two put it in opposite orders, each by more than any stated margin, and it's otherwise too close to tell if one is within that margin. Signs are counted likewise. A percentage is null where the mean size is within the margin. Agreement between methods doesn't show that they're right.", "quantities": [{"quantity": "the relaxation volume with the Fermi level tied to the conduction band's edge, in Å³", "methods_and_checks": ["Plane-wave PAW DFT, from supercells' stresses, with each method on its own lattice. Against measurements, and as a share of their mean size, HSE06 missed the volumes of 12 dopants in Si, Ge, GaAs and diamond by 20% on average, the pressure shifts of 16 levels in Si, Ge, GaAs and InP by 19%, and the traceless dipoles of 6 defects in Si and diamond by 26%, with every clear sign right. Most of those levels' shifts are largely the band's own. No other host was checked, and so no oxide or nitride."], "members": [{"member": "Mo on a site of Ga", "HSE06": 30.6, "DD-r²SCAN": 29.3, "r²SCAN": 29.1}, {"member": "Re on a site of Ga", "HSE06": 28.2, "DD-r²SCAN": 27.3, "r²SCAN": 27.1}, {"member": "W on a site of Ga", "HSE06": 29.1, "DD-r²SCAN": 28.2, "r²SCAN": 27.9}], "agreement": {"margin": 0.7, "all methods": {"on_each_member's_sign": {"agree": 3, "disagree": 0}, "on_each_pair's_order": {"agree": 3, "disagree": 0}}, "DD-r²SCAN against HSE06": {"on_each_member's_sign": {"agree": 3, "disagree": 0}, "on_each_pair's_order": {"agree": 3, "disagree": 0}, "mean_difference": -1.03, "mean_absolute_difference_as_percent_of_the_mean_size": 3.5, "mean_absolute_difference_in_changes_between_members_as_percent_of_their_mean_size": 16.7}, "r²SCAN against HSE06": {"on_each_member's_sign": {"agree": 3, "disagree": 0}, "on_each_pair's_order": {"agree": 3, "disagree": 0}, "mean_difference": -1.27, "mean_absolute_difference_as_percent_of_the_mean_size": 4.3, "mean_absolute_difference_in_changes_between_members_as_percent_of_their_mean_size": 16.7}}}]}